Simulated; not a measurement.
{"material": "P4₂/mnm IrO₂(110) on Fddd SrN₆(011)", "family": "metals on semiconductors and insulators", "design": {"substrate": "SrN6", "film": "IrO2", "fit": 1}, "method": "One abrupt interface between two stoichiometric slabs in vacuum, at 0 K, with the film strained to the substrate. Indices are on the axes of each space group's standard setting. Each crystal was relaxed beforehand in r²SCAN+rVV10 in VASP. The learned potential PET-MAD ranked its faces and endings, and with D3 chose the arrangement, and but for magnetic metals and some other magnets set the film's thinning and inner displacements and each slab's far face, which DFT holds as they are. r²SCAN+rVV10 in our DFT code (PAW, 480 eV, dipole correction) relaxed up to 6 Å on each side of the interface, and the same atoms of each slab alone, for up to three pairs of endings. The values are those of the pair with the highest work of separation less the cost of its two cuts, which is the potential's less what the bare slabs gain in DFT. Band edges are those of the unstrained bulk crystals in HSE06, plus any spin–orbit shift from r²SCAN in VASP, lined up by the atoms' potentials in each slab's middle, and followed to the interface along any field there.", "check_against_measurements": {"summary": "The barriers were compared with published measurements on 249 pairs, whatever face was measured and with a pair's two barriers related by its measured gap, and were 0.45 eV off for electrons and 0.53 for holes (root mean square), with the largest misses on wide gaps. Their differences between two substrates under one metal beat predicting none, though for electrons only narrowly without the gaps of over 5 eV, but those between two metals on one substrate didn't: they were 0.44 eV off against 0.38, though 70% of those measured at 0.2 eV or more had the right sign. The works were compared with those of 62 pairs, mostly from liquid drops on ceramics or glass and then raised by 28% (the median by which the solid metals' calculated surface energies exceed their liquids' measured surface tensions), and were 0.76 J/m² too high on average, most of all on nitrides, SiC and diamond, and their differences were worse than predicting none (1.04 against 0.54 J/m²). The dipole is unchecked. Where two metals' barriers were calculated to differ by 0.65 eV or more, the measured difference was typically a third of that, so a ranking of metals is the calculation's, and may not hold in real contacts. The 25 electron barriers that were calculated at 0.6 eV or less, with 1.5 eV or more for holes, were 0.5 eV too low on average. About a fifth of the library was added after this comparison: most of its magnets, ordered alloys and semimetals, every crystal of over 24 atoms, and those with Pr, Nd or a noble gas. Eleven electron barriers with those metals, seven of them Cr's, were then 0.77 eV off, or 0.43 without Cr on BN, which was 2.2 eV too low. Three more were stopped unfinished.", "properties": {"electron barrier": {"bar": "missed, with an error in a change of substrate of 0.63 eV, against a bar of 0.40 and 1.31 for predicting no change", "least_change_taken_as_resolved": "0.65 eV"}, "hole barrier": {"bar": "missed, with an error in a change of substrate of 0.80 eV, against a bar of 0.40 and 1.71 for predicting no change", "least_change_taken_as_resolved": "0.8 eV"}}, "failed": {"a barrier's change between two metals on one substrate": "an error of 0.44 eV, against a bar of 0.40 and 0.38 for predicting no change", "work of separation": "an error in a change of 1.04 J/m², against a bar of 0.45 and 0.54 for predicting no change"}}, "known_limit": "Against measurements of liquid metals on crystals with a gap, this method's works of separation did worse than predicting no change. They are those of ideal, clean faces, and can be many times the measured ones, above all on diamond, SiC and nitrides. Our DFT code often warns that a k-mesh, which is shifted off Γ, lacks the crystal's symmetry. For 107 bulk crystals with that warning, the HSE06 gaps were within 0.1 eV of VASP's. Its effect on the slabs is untested.", "warnings": ["Nothing tests how far the two crystals would react in time, or whether this interface could be grown. Other faces, endings or oxygen contents can give very different values."], "substrate": {"formula": "SrN6", "space_group": "Fddd", "lattice_lengths_A": [6.105, 11.567, 11.611], "face": "(011)", "cells_in_the_ending": 1, "outer_planes_before_relaxing": "N₂, N₂ at 0.5 Å, N₂ at 1.1 Å, Sr₂ at 1.6 Å", "on_the_relaxed_bare_face": "each element's outermost atom lies at a depth of 0.0 Å for N and 1.5 Å for Sr", "hse06_gap_eV": 4.91, "r2scan_rvv10_gap_without_spin_orbit_coupling_eV": 4.04, "spin_orbit_coupling_included": true, "bare_ionisation_energy_eV": 7.14, "bare_electron_affinity_eV": 2.22}, "film": {"formula": "IrO2", "space_group": "P4_2/mnm", "lattice_lengths_A": [4.47, 4.47, 3.159], "face": "(110)", "cells_in_the_ending": 1, "outer_planes_before_relaxing": "O, Ir₂O₂ at 1.2 Å, O at 2.4 Å", "on_the_relaxed_bare_face": "each element's outermost atom lies at a depth of 0.0 Å for O and 1.1 Å for Ir", "note": "The lattice lengths are the unstrained crystal's, and the bare levels the strained film's.", "bare_work_function_eV": 6.08}, "fit": "5 cells of IrO₂(110) on 2 of SrN₆(011), with [1-10] along [100], in 100.1 Å² and 260 atoms; the film is strained by +3.8% and −3.4% in the plane and −0.7% along its normal", "values": {"electron_barrier_eV": 3.3, "hole_barrier_eV": 1.62, "work_of_separation_J_per_m2": 1.66, "shortest_distance_across_A": 2.05, "interface_dipole_eV": 0.56}, "standard_errors": {}, "definitions": {"electron_barrier_eV": "The substrate's conduction edge less the Fermi level.", "hole_barrier_eV": "The Fermi level less the substrate's valence edge.", "work_of_separation_J_per_m2": "The energy to part the interface into two relaxed slabs, with the film still strained.", "shortest_distance_across_A": "The shortest distance between an atom of the substrate and one of the film.", "interface_dipole_eV": "How far joining raises the film's levels against the substrate's, from where a common vacuum level puts them."}, "search": ["the learned potential PET-MAD, with D3's dispersion, relaxed 32 placings, and has a work of separation of 1.47 J/m² for this one", "SrN₆ ends, before relaxing and in one cell of its face, in N₂, N₂ at 0.5 Å, N₂ at 1.1 Å, Sr₂ at 1.6 Å", "IrO₂ ends, before relaxing and in one cell of its face, in O, Ir₂O₂ at 1.2 Å, O at 2.4 Å"], "other_endings": [], "bonding": "shortest distance across 2.05 Å (Ir–N, the film's atom first); contacts within 1.17 times their covalent radii and 0.7 Å of both atoms' shortest: Ir–N 4.0 per nm² at 2.05–2.07 Å, O–Sr 5.0 per nm² at 2.47–2.72 Å, Ir–Sr 1.0 per nm² at 3.34 Å", "structure": {"cell_A": [[6.105, 0.0, 0.0], [0.0, 16.39, 0.0], [0.0, 0.0, 46.08]], "symbols": "N N N N N N Sr Sr N N N N N N N N N N N N Sr Sr N N N N N N N N N N N N Sr Sr N N N N N N N N N N N N Sr Sr N N N N N N N N N N N N Sr Sr N N N N N N N N N N N N Sr Sr N N N N N N N N N N N N Sr Sr N N N N N N N N N N N N Sr Sr N N N N N N N N N N N N Sr Sr N N N N N N N N N N N N Sr Sr N N N N N N O Ir Ir O O O O Ir Ir O O O O Ir Ir O O O O Ir Ir O O O O Ir Ir O O O O Ir Ir O O O O Ir Ir O O O O Ir Ir O O O O Ir Ir O O O O Ir Ir O O O O Ir Ir O O O O Ir Ir O O O O Ir Ir O O O O Ir Ir O O O O Ir Ir O O O O Ir Ir O O O O Ir Ir O O O O Ir Ir O O O O Ir Ir O O O O Ir Ir O O O", "substrate_atoms": 140, "positions_from_the_learned_potential_A": [[0.57, 3.42, 7.04], [0.95, 7.52, 7.06], [1.55, 2.92, 7.39], [6.08, 7.01, 7.4], [2.57, 2.42, 7.76], [5.06, 6.51, 7.77], [4.59, 3.97, 8.53], [3.03, 8.06, 8.53], [5.19, 1.39, 9.02], [2.43, 5.48, 9.02], [6.1, 0.88, 9.55], [1.53, 4.98, 9.55], [0.91, 0.36, 10.07], [0.62, 4.45, 10.07], [3.69, 7.64, 11.08], [3.94, 3.55, 11.08], [4.58, 7.1, 11.61], [3.05, 3.01, 11.61], [5.47, 6.59, 12.17], [2.16, 2.49, 12.17], [1.53, 8.15, 12.63], [6.1, 4.05, 12.63], [2.16, 5.61, 13.1], [5.47, 1.51, 13.1], [3.05, 5.08, 13.66], [4.58, 0.98, 13.66], [3.94, 4.52, 14.19], [3.69, 0.42, 14.19], [0.64, 3.6, 15.17], [0.89, 7.69, 15.17], [1.53, 3.04, 15.71], [6.1, 7.14, 15.71], [2.41, 2.51, 16.26], [5.22, 6.6, 16.26], [4.58, 4.07, 16.73], [3.05, 8.16, 16.73], [5.22, 1.53, 17.19], [2.41, 5.63, 17.19], [6.1, 1.0, 17.75], [1.53, 5.09, 17.75], [0.89, 0.44, 18.29], [0.64, 4.54, 18.29], [3.69, 7.71, 19.27], [3.94, 3.61, 19.27], [4.58, 7.15, 19.8], [3.05, 3.05, 19.8], [5.47, 6.62, 20.36], [2.16, 2.52, 20.36], [1.53, 8.18, 20.83], [6.1, 4.08, 20.83], [2.16, 5.64, 21.25], [5.47, 1.5, 21.38], [3.06, 5.14, 21.81], [4.58, 0.96, 21.93], [3.96, 4.62, 22.34], [3.7, 0.4, 22.45], [0.65, 3.78, 23.36], [0.86, 7.83, 23.31], [1.58, 3.22, 23.81], [6.07, 7.26, 23.8], [2.51, 2.7, 24.29], [5.18, 6.73, 24.34], [4.54, 4.29, 24.95], [3.14, 0.16, 25.21], [5.3, 1.68, 24.85], [2.31, 5.82, 24.93], [0.01, 1.61, 25.67], [1.53, 5.42, 25.68], [0.91, 1.51, 26.43], [0.69, 4.96, 26.38], [0.57, 11.61, 7.04], [0.95, 15.71, 7.06], [1.55, 11.11, 7.39], [6.08, 15.2, 7.4], [2.57, 10.62, 7.76], [5.06, 14.7, 7.77], [4.59, 12.16, 8.53], [3.03, 16.26, 8.53], [5.19, 9.58, 9.02], [2.43, 13.68, 9.02], [6.1, 9.08, 9.55], [1.53, 13.17, 9.55], [0.91, 8.55, 10.07], [0.62, 12.64, 10.07], [3.69, 15.84, 11.08], [3.94, 11.75, 11.08], [4.58, 15.3, 11.61], [3.05, 11.2, 11.61], [5.47, 14.78, 12.17], [2.16, 10.69, 12.17], [1.53, 16.34, 12.63], [6.1, 12.25, 12.63], [2.16, 13.81, 13.1], [5.47, 9.71, 13.1], [3.05, 13.27, 13.66], [4.58, 9.18, 13.66], [3.94, 12.72, 14.19], [3.69, 8.62, 14.19], [0.64, 11.79, 15.17], [0.89, 15.89, 15.17], [1.53, 11.23, 15.71], [6.1, 15.33, 15.71], [2.41, 10.7, 16.26], [5.22, 14.8, 16.26], [4.58, 12.26, 16.73], [3.05, 16.36, 16.73], [5.22, 9.72, 17.19], [2.41, 13.82, 17.19], [6.1, 9.19, 17.75], [1.53, 13.29, 17.75], [0.89, 8.64, 18.29], [0.64, 12.73, 18.29], [3.69, 15.9, 19.27], [3.94, 11.81, 19.27], [4.58, 15.35, 19.8], [3.05, 11.25, 19.8], [5.47, 14.81, 20.36], [2.16, 10.72, 20.36], [1.53, 16.37, 20.83], [6.1, 12.28, 20.83], [2.16, 13.83, 21.3], [5.46, 9.73, 21.23], [3.06, 13.35, 21.86], [4.58, 9.19, 21.78], [3.97, 12.85, 22.4], [3.71, 8.62, 22.31], [0.61, 11.79, 23.31], [1.01, 15.9, 23.58], [1.55, 11.24, 23.74], [0.1, 15.38, 24.11], [2.5, 10.74, 24.21], [5.31, 14.88, 24.67], [4.56, 12.32, 24.98], [3.07, 8.31, 24.89], [5.32, 9.76, 25.12], [2.16, 13.61, 25.37], [6.07, 9.17, 25.78], [1.5, 12.84, 25.92], [0.77, 8.52, 26.36], [0.78, 12.02, 26.39], [0.73, 1.84, 39.04], [3.8, 1.84, 37.83], [0.75, 3.47, 37.91], [2.67, 3.47, 37.96], [4.93, 3.47, 37.93], [0.75, 1.84, 36.69], [3.78, 1.83, 35.91], [0.74, 1.83, 34.74], [3.79, 3.47, 34.74], [5.7, 3.47, 34.75], [1.88, 3.47, 34.75], [3.8, 1.83, 33.55], [0.74, 1.83, 32.78], [3.8, 1.84, 31.6], [0.74, 3.48, 31.59], [2.65, 3.47, 31.59], [4.94, 3.48, 31.6], [0.72, 1.85, 30.42], [3.82, 1.83, 29.66], [0.77, 1.81, 28.45], [3.8, 3.45, 28.44], [5.71, 3.44, 28.39], [1.9, 3.46, 28.44], [3.77, 1.78, 27.27], [0.73, 5.11, 39.04], [3.8, 5.11, 37.83], [0.75, 6.75, 37.91], [2.67, 6.75, 37.96], [4.93, 6.75, 37.93], [0.75, 5.11, 36.69], [3.78, 5.11, 35.91], [0.74, 5.11, 34.74], [3.79, 6.75, 34.74], [5.7, 6.75, 34.75], [1.88, 6.75, 34.75], [3.8, 5.11, 33.55], [0.74, 5.11, 32.78], [3.8, 5.11, 31.58], [0.74, 6.75, 31.58], [2.65, 6.75, 31.58], [4.94, 6.75, 31.58], [0.75, 5.12, 30.4], [3.81, 5.1, 29.63], [0.74, 5.09, 28.43], [3.81, 6.74, 28.41], [5.71, 6.75, 28.39], [1.89, 6.74, 28.39], [3.83, 5.07, 27.24], [0.73, 8.39, 39.04], [3.8, 8.39, 37.83], [0.75, 10.03, 37.91], [2.67, 10.03, 37.96], [4.93, 10.03, 37.93], [0.75, 8.39, 36.69], [3.78, 8.39, 35.91], [0.74, 8.39, 34.74], [3.79, 10.03, 34.74], [5.7, 10.03, 34.75], [1.88, 10.03, 34.75], [3.8, 8.39, 33.55], [0.74, 8.39, 32.78], [3.8, 8.39, 31.58], [0.74, 10.02, 31.58], [2.65, 10.02, 31.58], [4.94, 10.02, 31.59], [0.74, 8.38, 30.4], [3.8, 8.39, 29.63], [0.75, 8.4, 28.42], [3.8, 10.04, 28.42], [5.71, 10.05, 28.39], [1.89, 10.05, 28.42], [3.77, 8.39, 27.24], [0.73, 11.67, 39.04], [3.8, 11.67, 37.83], [0.75, 13.31, 37.91], [2.67, 13.31, 37.96], [4.93, 13.31, 37.93], [0.75, 11.67, 36.69], [3.78, 11.67, 35.91], [0.74, 11.67, 34.74], [3.79, 13.31, 34.74], [5.7, 13.31, 34.75], [1.88, 13.31, 34.75], [3.8, 11.67, 33.55], [0.74, 11.67, 32.78], [3.8, 11.67, 31.58], [0.74, 13.29, 31.6], [2.65, 13.3, 31.59], [4.94, 13.3, 31.6], [0.73, 11.65, 30.41], [3.81, 11.68, 29.64], [0.75, 11.7, 28.44], [3.8, 13.33, 28.45], [5.71, 13.34, 28.42], [1.89, 13.32, 28.5], [3.81, 11.7, 27.25], [0.73, 14.95, 39.04], [3.8, 14.95, 37.83], [0.75, 0.2, 37.91], [2.67, 0.2, 37.96], [4.93, 0.2, 37.93], [0.75, 14.95, 36.69], [3.78, 14.94, 35.91], [0.74, 14.95, 34.74], [3.79, 0.19, 34.74], [5.7, 0.19, 34.75], [1.88, 0.19, 34.75], [3.8, 14.94, 33.55], [0.74, 14.94, 32.78], [3.8, 14.94, 31.6], [0.74, 0.21, 31.6], [2.65, 0.2, 31.59], [4.94, 0.2, 31.6], [0.73, 14.94, 30.45], [3.82, 14.95, 29.67], [0.75, 14.95, 28.53], [3.81, 0.19, 28.49], [5.72, 0.18, 28.44], [1.91, 0.18, 28.51], [3.75, 15.0, 27.28]], "relaxed_positions_A": [[0.57, 3.42, 7.04], [0.95, 7.52, 7.06], [1.55, 2.92, 7.39], [6.08, 7.01, 7.4], [2.57, 2.42, 7.76], [5.06, 6.51, 7.77], [4.59, 3.97, 8.53], [3.03, 8.06, 8.53], [5.19, 1.39, 9.02], [2.43, 5.48, 9.02], [6.1, 0.88, 9.55], [1.53, 4.98, 9.55], [0.91, 0.36, 10.07], [0.62, 4.45, 10.07], [3.69, 7.64, 11.08], [3.94, 3.55, 11.08], [4.58, 7.1, 11.61], [3.05, 3.01, 11.61], [5.47, 6.59, 12.17], [2.16, 2.49, 12.17], [1.53, 8.15, 12.63], [6.1, 4.05, 12.63], [2.16, 5.61, 13.1], [5.47, 1.51, 13.1], [3.05, 5.08, 13.66], [4.58, 0.98, 13.66], [3.94, 4.52, 14.19], [3.69, 0.42, 14.19], [0.64, 3.6, 15.17], [0.89, 7.69, 15.17], [1.53, 3.04, 15.71], [6.1, 7.14, 15.71], [2.41, 2.51, 16.26], [5.22, 6.6, 16.26], [4.58, 4.07, 16.73], [3.05, 8.16, 16.73], [5.22, 1.53, 17.19], [2.41, 5.63, 17.19], [6.1, 1.0, 17.75], [1.53, 5.09, 17.75], [0.89, 0.44, 18.29], [0.64, 4.54, 18.29], [3.69, 7.71, 19.27], [3.94, 3.61, 19.27], [4.58, 7.15, 19.8], [3.05, 3.05, 19.8], [5.47, 6.62, 20.36], [2.16, 2.52, 20.36], [1.53, 8.18, 20.83], [6.1, 4.08, 20.83], [2.16, 5.66, 21.26], [5.47, 1.52, 21.41], [3.06, 5.15, 21.82], [4.58, 0.96, 21.94], [3.96, 4.63, 22.36], [3.7, 0.38, 22.45], [0.65, 3.78, 23.38], [0.85, 7.83, 23.3], [1.58, 3.2, 23.81], [6.06, 7.25, 23.8], [2.5, 2.63, 24.26], [5.18, 6.71, 24.33], [4.53, 4.26, 24.95], [3.13, 0.12, 25.2], [5.29, 1.65, 24.86], [2.3, 5.81, 24.97], [0.02, 1.58, 25.67], [1.51, 5.4, 25.7], [0.93, 1.51, 26.42], [0.66, 4.94, 26.39], [0.57, 11.61, 7.04], [0.95, 15.71, 7.06], [1.55, 11.11, 7.39], [6.08, 15.2, 7.4], [2.57, 10.62, 7.76], [5.06, 14.7, 7.77], [4.59, 12.16, 8.53], [3.03, 16.26, 8.53], [5.19, 9.58, 9.02], [2.43, 13.68, 9.02], [6.1, 9.08, 9.55], [1.53, 13.17, 9.55], [0.91, 8.55, 10.07], [0.62, 12.64, 10.07], [3.69, 15.84, 11.08], [3.94, 11.75, 11.08], [4.58, 15.3, 11.61], [3.05, 11.2, 11.61], [5.47, 14.78, 12.17], [2.16, 10.69, 12.17], [1.53, 16.34, 12.63], [6.1, 12.25, 12.63], [2.16, 13.81, 13.1], [5.47, 9.71, 13.1], [3.05, 13.27, 13.66], [4.58, 9.18, 13.66], [3.94, 12.72, 14.19], [3.69, 8.62, 14.19], [0.64, 11.79, 15.17], [0.89, 15.89, 15.17], [1.53, 11.23, 15.71], [6.1, 15.33, 15.71], [2.41, 10.7, 16.26], [5.22, 14.8, 16.26], [4.58, 12.26, 16.73], [3.05, 16.36, 16.73], [5.22, 9.72, 17.19], [2.41, 13.82, 17.19], [6.1, 9.19, 17.75], [1.53, 13.29, 17.75], [0.89, 8.64, 18.29], [0.64, 12.73, 18.29], [3.69, 15.9, 19.27], [3.94, 11.81, 19.27], [4.58, 15.35, 19.8], [3.05, 11.25, 19.8], [5.47, 14.81, 20.36], [2.16, 10.72, 20.36], [1.53, 16.37, 20.83], [6.1, 12.28, 20.83], [2.16, 13.84, 21.28], [5.45, 9.76, 21.23], [3.06, 13.36, 21.86], [4.58, 9.21, 21.79], [3.96, 12.86, 22.42], [3.71, 8.64, 22.33], [0.61, 11.79, 23.32], [1.0, 15.88, 23.55], [1.55, 11.24, 23.74], [0.1, 15.36, 24.08], [2.49, 10.73, 24.22], [5.3, 14.85, 24.64], [4.56, 12.32, 24.96], [3.07, 8.3, 24.87], [5.33, 9.76, 25.17], [2.13, 13.65, 25.41], [6.1, 9.16, 25.8], [1.47, 12.86, 25.94], [0.8, 8.5, 26.36], [0.77, 12.0, 26.39], [0.73, 1.83, 39.02], [3.8, 1.83, 37.81], [0.75, 3.47, 37.9], [2.67, 3.46, 37.94], [4.94, 3.46, 37.91], [0.76, 1.83, 36.67], [3.78, 1.82, 35.89], [0.74, 1.82, 34.73], [3.8, 3.46, 34.72], [5.71, 3.46, 34.74], [1.89, 3.46, 34.73], [3.8, 1.82, 33.53], [0.75, 1.82, 32.76], [3.8, 1.83, 31.58], [0.75, 3.47, 31.58], [2.66, 3.47, 31.58], [4.94, 3.47, 31.58], [0.73, 1.84, 30.41], [3.81, 1.83, 29.63], [0.77, 1.8, 28.45], [3.8, 3.45, 28.43], [5.71, 3.43, 28.43], [1.9, 3.45, 28.45], [3.79, 1.79, 27.25], [0.73, 5.1, 39.02], [3.8, 5.1, 37.81], [0.75, 6.74, 37.9], [2.67, 6.74, 37.94], [4.94, 6.74, 37.91], [0.76, 5.1, 36.67], [3.78, 5.1, 35.89], [0.74, 5.1, 34.73], [3.8, 6.74, 34.72], [5.71, 6.74, 34.74], [1.89, 6.74, 34.73], [3.8, 5.1, 33.53], [0.75, 5.1, 32.76], [3.8, 5.1, 31.57], [0.75, 6.74, 31.58], [2.66, 6.74, 31.57], [4.94, 6.74, 31.57], [0.75, 5.11, 30.41], [3.81, 5.1, 29.61], [0.75, 5.08, 28.43], [3.81, 6.73, 28.41], [5.71, 6.74, 28.42], [1.9, 6.73, 28.41], [3.83, 5.06, 27.23], [0.73, 8.38, 39.02], [3.8, 8.38, 37.81], [0.75, 10.02, 37.9], [2.67, 10.02, 37.94], [4.94, 10.02, 37.91], [0.76, 8.38, 36.67], [3.78, 8.38, 35.89], [0.74, 8.38, 34.73], [3.8, 10.02, 34.72], [5.71, 10.02, 34.74], [1.89, 10.02, 34.73], [3.8, 8.38, 33.53], [0.75, 8.38, 32.76], [3.8, 8.38, 31.56], [0.75, 10.01, 31.58], [2.66, 10.02, 31.57], [4.94, 10.01, 31.57], [0.75, 8.37, 30.4], [3.8, 8.38, 29.6], [0.75, 8.39, 28.42], [3.8, 10.03, 28.41], [5.71, 10.04, 28.4], [1.9, 10.04, 28.43], [3.79, 8.37, 27.23], [0.73, 11.66, 39.02], [3.8, 11.66, 37.81], [0.75, 13.3, 37.9], [2.67, 13.3, 37.94], [4.94, 13.3, 37.91], [0.76, 11.66, 36.67], [3.78, 11.66, 35.89], [0.74, 11.66, 34.73], [3.8, 13.3, 34.72], [5.71, 13.3, 34.74], [1.89, 13.3, 34.73], [3.8, 11.66, 33.53], [0.75, 11.66, 32.76], [3.8, 11.65, 31.57], [0.75, 13.28, 31.59], [2.66, 13.29, 31.57], [4.94, 13.29, 31.58], [0.74, 11.64, 30.4], [3.82, 11.66, 29.61], [0.76, 11.69, 28.43], [3.81, 13.31, 28.44], [5.71, 13.33, 28.43], [1.9, 13.32, 28.49], [3.81, 11.68, 27.23], [0.73, 14.94, 39.02], [3.8, 14.94, 37.81], [0.75, 0.19, 37.9], [2.67, 0.19, 37.94], [4.94, 0.19, 37.91], [0.76, 14.94, 36.67], [3.78, 14.94, 35.89], [0.74, 14.94, 34.73], [3.8, 0.18, 34.72], [5.71, 0.18, 34.74], [1.89, 0.18, 34.73], [3.8, 14.94, 33.53], [0.75, 14.93, 32.76], [3.8, 14.93, 31.58], [0.75, 0.2, 31.59], [2.66, 0.19, 31.58], [4.94, 0.19, 31.59], [0.74, 14.94, 30.44], [3.82, 14.93, 29.64], [0.76, 14.94, 28.53], [3.82, 0.18, 28.46], [5.72, 0.17, 28.44], [1.91, 0.16, 28.5], [3.77, 14.98, 27.25]], "largest_force_eV_per_A": 0.045}, "run_times": ["structure search with the learned potential PET-MAD and D3 (260 atoms): 941 s on 16 vCPUs (AMD EPYC).", "r²SCAN+rVV10 potentials and edges of a bulk crystal in our DFT code (14 atoms): 7 s on 16 vCPUs (AMD EPYC).", "HSE06 band edges of a bulk crystal in our DFT code (14 atoms): 13 s on 16 vCPUs (AMD EPYC).", "r²SCAN+rVV10 relaxation of a slab in our DFT code, 3 runs (120 to 260 atoms): 160 to 1,003 s each on 16 vCPUs (AMD EPYC, Intel Xeon).", "r²SCAN+rVV10 single point of a slab in our DFT code (260 atoms): 237 s on 60 vCPUs (AMD EPYC).", "r²SCAN+rVV10 single point of a slab in our DFT code, 2 runs (120 to 140 atoms): 111 to 142 s each on 16 vCPUs (AMD EPYC)."]}